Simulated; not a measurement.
{"reaction": "Pt(MeCp)(CH3)3 + SiH2Cl2 → Pt(SiHCl2)(MeCp)(CH3)2 + CH4", "what": "Silylation in the gas: the SiHCl2 of SiH2Cl2 takes the place of CH3 on Pt, and that leaves with its H.", "abbreviations": {"MeCp": "methylcyclopentadienyl, C6H7"}, "about": "One reaction of two uncharged molecules in the gas. The first is a precursor for atomic layer or chemical vapour deposition, a fragment of one or the product of its earlier exchanges, and the other a co-reactant, etchant, by-product or radical that it may meet. Such reactions run where doses overlap, and are only analogues of those on a surface. The reaction was listed by rule, so the same pair may react faster in another way, and its molecules may never have been made. Each is taken as a monomer, though some, such as BH3 and many of Al's, dimerise. Formulas show which atoms are joined, and no multiple bonds.", "method": {"program": "PySCF 2.15.1, in Gaussian basis sets with density fitting. Elements beyond Kr have scalar-relativistic core potentials, and lighter ones no relativity.", "search": "The learned potential OrbMol-v2 searched each molecule's shapes, conformers and spins. It sought the path from random guesses with the bonds half made, and by drawing the free molecules together, and followed each saddle down on both sides. Isomers of one complex are taken to interconvert freely.", "structures": "The lowest few forms of each molecule and the lowest path's saddles were relaxed in ωB97X-D3(BJ), in def2-TZVP with def2-SVP on C and H. So were that path's intermediates, and the reactants' complex and the deepest one where the potential binds them by over 34 kJ/mol, in one whole spin. That functional also gave the harmonic vibrations (by finite differences), the dipoles, the Mayer bond orders and the Hirshfeld charges, whose free atoms are spherical, spin-restricted Hartree–Fock ones.", "energies": "Single points on those structures in def2-TZVPD, with no counterpoise correction. ωB97M-V is the main method, and each molecule has the spin that is lowest in it. Open shells are unrestricted, and so is a singlet saddle, pair's complex or molecule with a partly filled d shell, where ωB97X-D3(BJ) finds that lower. Those states were tested for stability only in that functional, from which the others start. The d⁰ molecules of Cr, Ru and Os were tested too, unless a doubt says otherwise, but are taken as open shells only where all four functionals prefer that by 8 kJ/mol or more, since exact exchange favours it. Other singlet molecules are restricted and untested. r²SCAN has no exact exchange, and usually puts barriers too low. Spin–orbit coupling is left out, but for the levels of free O, OH and halogen atoms, which are from separate first-order PBE0 runs in our DFT code.", "thermal_terms": "Ideal gases at 1 bar, of rigid rotors with unscaled harmonic vibrations, each in one conformer. The entropy of modes under about 100 cm⁻¹ is damped by Grimme's formula. All the methods share these terms."}, "known_errors": ["Against measurements on small molecules, ωB97M-V missed three of our five marks. Its reaction enthalpies are off by 7 kJ/mol on average (8%) in 27 cases with no transition metal, which passed, and by 20 (24%) in 14 with one, which missed. Its 16 rates of abstraction are off threefold on average, which passed. Its 12 other rates are off twentyfold, and their changes between like cases by 106%, which missed. The worst are its only two of transition metals: Ti(NMe2)4 with NH3 is ten million times too slow, for no known reason, and Fe(CO)4 with H2, which changes spin, 20,000 times too fast. Its 20 activation energies are off by 7 kJ/mol (42%), which missed. In that order CCSD(T), which lacks that Ti case, is off by 6%, 16%, elevenfold, eightfold and 21%. Four more cases have no calculated rate. Nearly all the rates are of silanes and germanes, and none is of Mo, W, Ru, Rh or Ir, nor of an exchange between centres, a silylation, an addition to an oxo or a transfer of O.", "In 47 random cases with a rate, most of them small, a separate search from other random starts gave one over ten times higher in 1 (2%), by 300,000 times, and over ten times lower in 2.", "DFT refines only the potential's lowest saddle for a stage, unless that fails. "], "molecules": {"Pt(MeCp)(CH3)3": {"spin": "singlet", "reacting_bonds": ["Pt–C 2.05 Å, order 0.95"], "charges_e": ["Pt +0.49"], "dipole_D": 1.75, "symmetry_number": 1}, "SiH2Cl2": {"spin": "singlet", "reacting_bonds": ["H–Si 1.47 Å, order 0.94"], "dipole_D": 1.23, "symmetry_number": 2}, "Pt(SiHCl2)(MeCp)(CH3)2": {"spin": "singlet", "reacting_bonds": ["Pt–Si 2.25 Å, order 0.91"], "charges_e": ["Pt +0.40"], "dipole_D": 3.77, "symmetry_number": 1}, "CH4": {"spin": "singlet", "reacting_bonds": ["H–C 1.10 Å, order 1.00"], "dipole_D": 0.0, "symmetry_number": 12}}, "reaction_enthalpy_at_298_K_kJ_mol": {"ωB97M-V": -156.8, "PW6B95-D3(BJ)": -158.2, "PBE0-D3(BJ)": -159.2, "r²SCAN-D4": -151.4, "range": "7.8 kJ/mol, 5% of their mean size", "signs": "agree"}, "of_which_zero_point_kJ_mol": 3.5, "reaction_entropy_at_298_K_J_mol_K": -43.3, "ωB97M-V_reaction_free_energy_at_1_bar_kJ_mol": {"100 °C": -140.4, "200 °C": -135.8, "300 °C": -131.1, "400 °C": -126.3}, "paths": [{"whole_spin": "singlet", "tries": 288, "path": "The lowest found, which DFT didn't confirm whole, so it has no rate. A lower one may exist.", "stages": [{"no_saddle_in_DFT": "The potential has one between the reactants' complex and an intermediate. DFT converged no saddle from it.", "electronic_energy_of_the_potentials_saddle_over_the_free_reactants_kJ_mol": {"ωB97M-V": 128.0, "PW6B95-D3(BJ)": 118.6, "PBE0-D3(BJ)": 106.5, "r²SCAN-D4": 99.3, "range": "28.7 kJ/mol, 25% of their mean size", "signs": "agree"}}, {"saddle_between": "an intermediate that of the reacting bonds has only the old Pt–C and the new Pt–Si and the products' complex, by descents on the potential, whose saddle is like this one", "imaginary_mode_cm-1": "514i", "enthalpy_over_the_free_reactants_at_298_K_kJ_mol": {"ωB97M-V": 113.0, "PW6B95-D3(BJ)": 105.4, "PBE0-D3(BJ)": 89.8, "r²SCAN-D4": 83.7, "range": "29.3 kJ/mol, 30% of their mean size", "signs": "agree"}, "of_which_zero_point_kJ_mol": 1.0, "entropy_at_298_K_J_mol_K": -191.0, "parting": ["Pt–C 2.11 Å, order 0.81", "H–Si 2.52 Å, order 0.06"], "forming": ["Pt–Si 2.31 Å, order 0.72", "H–C 1.85 Å, order 0.21"], "other_bonds_between_the_two": ["Pt–H 1.53 Å, order 0.70", "C–Si 2.37 Å, order 0.43"], "charge_on_the_first_reactants_atoms_e": 0.02, "structure_Å": "Pt 0.00 0.00 0.00; C -1.43 0.27 -1.54; H -2.01 1.09 -1.10; H -1.07 0.61 -2.52; H -2.06 -0.61 -1.67; C 1.16 0.30 1.80; H 1.03 -0.46 2.58; H 0.62 1.21 2.09; H 2.22 0.58 1.70; C 0.82 1.84 -0.54; H 0.17 2.61 -0.07; H 0.81 2.01 -1.63; H 1.84 1.97 -0.18; C -2.00 0.03 3.84; H -2.35 -0.53 4.72; H -2.79 0.72 3.52; H -1.13 0.64 4.17; C -1.60 -0.90 2.73; C -0.74 -2.04 2.87; H -0.31 -2.39 3.82; C -0.52 -2.59 1.63; H 0.07 -3.49 1.41; C -1.20 -1.79 0.63; H -1.56 -2.24 -0.30; C -1.93 -0.77 1.38; H -2.68 -0.09 0.98; Cl 1.56 -2.84 -1.17; Si 1.87 -1.34 0.23; H 2.31 -2.05 1.44; H 0.35 -0.27 -1.47; Cl 3.52 -0.35 -0.50"}], "lowest_complexes_found": [{"what": "an intermediate that of the reacting bonds has only the old Pt–C and the new Pt–Si", "enthalpy_over_the_free_reactants_at_298_K_kJ_mol": {"ωB97M-V": 106.0, "PW6B95-D3(BJ)": 93.4, "PBE0-D3(BJ)": 80.9, "r²SCAN-D4": 76.1, "range": "29.9 kJ/mol, 34% of their mean size", "signs": "agree"}, "entropy_at_298_K_J_mol_K": -187.9, "parting": ["Pt–C 2.09 Å, order 0.94", "H–Si 2.29 Å, order 0.10"], "forming": ["Pt–Si 2.38 Å, order 0.60", "H–C 2.11 Å, order 0.07"], "other_bonds_between_the_two": ["Pt–H 1.54 Å, order 0.74", "C–Si 2.13 Å, order 0.66"], "charge_on_the_first_reactants_atoms_e": 0.09}]}], "doubts": ["Some of these results are doubtful; see the notes after them."], "notes_on_the_results": {"doubts": ["On the potential the singlet saddle's descent towards the reactants stops in a strained form, about 140 kJ/mol over them. The way between the two wasn't sought, so the barrier may be higher."]}, "run_times": ["search over shapes, conformers and spins, with the learned potential OrbMol-v2, 2 runs (26 atoms): 144 to 174 s each on 16 vCPUs (AMD EPYC, Intel Xeon).", "ωB97X-D3(BJ) relaxations and vibrations, and single points in four functionals, in PySCF (26 atoms): 2,424 s on 8 vCPUs (Intel Xeon).", "search over shapes, conformers and spins, with the learned potential OrbMol-v2, 2 runs (5 atoms): 9 to 13 s each on 4 vCPUs (Intel Xeon).", "ωB97X-D3(BJ) relaxations and vibrations, and single points in four functionals, in PySCF, 2 runs (5 atoms): 15 to 66 s each on 4 vCPUs (AMD EPYC).", "ωB97X-D3(BJ) relaxations and vibrations, and single points in four functionals, in PySCF (26 atoms): 6,239 s on 16 vCPUs (AMD EPYC).", "search for a reaction's path, with the learned potential OrbMol-v2, 2 runs (31 atoms): 1,251 to 7,199 s each on 16 vCPUs (AMD EPYC, Intel Xeon).", "ωB97X-D3(BJ) saddle search and vibrations, and single points in four functionals, in PySCF, 2 runs (31 atoms): 3,675 to 5,261 s each on 16 vCPUs (AMD EPYC).", "ωB97X-D3(BJ) relaxation of a complex, its vibrations, and single points in four functionals, in PySCF (31 atoms): 4,419 s on 16 vCPUs (AMD EPYC)."]}